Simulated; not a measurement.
{"film": "amorphous In–Ga–Zn oxide (In:Ga:Zn = 2:3:1)", "defect": "one H in an oxygen vacancy", "series": "Single H atoms in oxygen vacancies in amorphous In–Ga–Zn oxide (In:Ga:Zn = 2:3:1), from site to site", "method": "Plane-wave PAW DFT in our DFT code, at the one k-point (¼, ¼, ¼) and at the film's own fixed lattice. r²SCAN found the structures, with the middle of a smooth cutoff at 330 eV in the searches and then at 540 eV. HSE06, DD-PBE0 and HISS are single points at those structures, at 510 eV. DD-PBE0 has 1/ε∞ = 0.282 of exact exchange, by the film's calculated ε∞, and HISS is a double range-separated hybrid. An even number of electrons was relaxed without spin, and then tested for a lower magnetic state in r²SCAN, but in the hybrids only at saddles with a narrow gap. \"HSE06, relaxed\" is no single point, but has each structure converged again in HSE06. At each charge DFT relaxed starting structures about the site, and for a full shell that stayed there a learned potential proposed more. The lowest form at the site was taken, which needn't be the lowest in the cell. Where hops were searched, it then settled, step by step, into any lower minimum that it reaches with its electrons kept, either over less than 0.2 eV or, if that minimum is no hop away, by a way no higher than its lowest hop. Values are for the settled form unless they say otherwise. Only forms with the H on metal were searched, and a hydroxyl beside trapped electrons may lie lower. Further electrons count as the defect's if a metal within 4.2 Å of the H has a good share of them, so their trap may be a new bond beside it. Some starts at −1 moved metals or an O by 1 to 3 Å to make room for one, and how fast such a form arises is unknown. The learned potential followed up only the first round of those starts, and only where that gave a new or lower form. A hop moves an O or H by over 1.5 Å to another site, or changes what an H is bonded to. It keeps any trapped electrons at every minimum and saddle on its way, and in r²SCAN has a barrier back of at least 0.15 eV. Its barrier is r²SCAN's highest saddle over the start, with no zero-point energy or correction for images. Where it has several, those within 0.1 eV of that one were tested too, and some lower ones, as where its prefactor is large. Its rate adds the waiting time over any of them that lengthens the wait by a quarter or more in some method. An untested one may still be the slowest. A rate is along that one way, and counts no time in any minimum but the start. A hop's end may fall further. A single hop may be undone, so these aren't the activation energies of diffusion. Climbing-image nudged elastic bands (NEBs) ran towards the likeliest neighbouring minima. A saddle was sought at each hump, and any that converged was relaxed down both sides, until saddles, or NEBs with no hump, joined the two ends, or a few rounds had run. The lowest hops found are given, with each sort of end in turn. Rates are from harmonic transition-state theory with quantum modes and no thermal expansion, times Skodje and Truhlar's tunnelling factor for a parabolic barrier. A prefactor is one saddle's rate divided by exp(−barrier/kT), so it includes the zero-point energy, which the barrier leaves out. Every method's rate has r²SCAN's prefactor, in which any other mode within 15 cm⁻¹ of zero counts as 15. The modes are the whole cell's, at the lower cutoff. Structures and charges are r²SCAN's. In, Ga and Zn count as bonded to O within 2.65, 2.35 and 2.5 Å, and to H within 2.45, 2.2 and 2.25. A bond to O is broken or made if it passes that by 0.15 Å on both sides. Coordinates are in Å from the O, the vacant site, the H or the middle of two H.", "film's_making": "The film is modelled by 8 cubic, periodic and stoichiometric cells of 174 atoms, with no surface and no hydrogen of their own. A learned potential cooled each from a melt, at 10 K/ps from 1,900 to 700 K, at no pressure. r²SCAN relaxed the cells to zero pressure, though a cube keeps a shear stress of about 1 GPa, and aged them: it put a vacancy (neutral, and +2) or a proton at each O, or a hydride beside each metal atom, relaxed, undid that and relaxed again, and kept any form that was over 0.04 eV lower with no O–O or metal–metal bond. A wider search can still find lower ones. A sputtered or ALD film isn't made so, and its structure may differ.", "known_errors": "At 34 sites r²SCAN's search was repeated with twice the effort and another seed. Of their 50 lowest barriers, 37 stayed within 0.05 eV. The rest moved by a median of 24%, and three several-fold, mostly as the defect began in another form. At the full cutoff and with opposite finite differences, 12 hops' r²SCAN prefactors moved by 0.08 of a decade (root mean square; 20%), but the harmonic approximation itself wasn't tested. Converged again in cells eight times as large, in r²SCAN at the lower cutoff, 61 barriers moved by 0.10 eV (root mean square; 12% of their mean), and most where the defect rearranges the film widely. Nine more had saddles whose filled level lay over r²SCAN's conduction edge or within 0.3 eV of it, and at least four of those ionised. Even with their electrons kept at the defect, the nine fell by 25% on average (17% in HSE06 at those structures), and two by over 75%. At the same structures, 31 r²SCAN barriers differed in VASP by 0.05 eV (root mean square; 6%). Against the RPA at the same structures, 36 barriers of defects with H were on average 12% lower in r²SCAN, and 7 to 8% in HSE06 and DD-PBE0, while HISS's scattered by 12%. For 24 of bare vacancies, the root mean square difference was 5% in HSE06 and DD-PBE0, 10% in r²SCAN and 14% in HISS.", "lab_check": "We found no measured barrier or rate that is known to be this defect's, so these values are unchecked. Models of films' anneals and transistors' drift that were built on like calculations have missed their tests against measurements.", "cell": {"atoms": "In24 Ga36 Zn12 O102", "side_Å": 12.95, "film's_density_g/cm³": 5.81}, "site": "cell 3, site 127 (InGa2Zn), an O that was chosen at random, apart from its cell's others", "charges": [{"charge": "+1", "start": {"vacant_O_site_in_the_perfect_film": {"its_metals_(and_how_many_O_each_has)": "Ga at 1.88 Å (4 O), Ga at 2.02 Å (5 O), Zn at 2.12 Å (4 O), In at 2.22 Å (6 O)", "Bader_charge_e": -1.31, "electron's_potential_energy_over_the_mean_at_O_eV": -0.38}, "hydrogen_is": "H on metal", "hydrogen": [{"nearest_O_Å": 2.557, "its_metals": "Ga at 1.66 Å (4 O), In at 2.38 Å (5 O)", "Bader_charge_e": -0.48}]}, "search": "36 relaxations at neighbouring places, 24 NEBs and 28 saddles", "ionising": "It can give electrons to the conduction band, as it becomes a hydroxyl. In r²SCAN the lowest such way found has its top 1.77 eV over the start. That is only an upper bound, and has no rate, since the band lies well over its true edge at this k-point. That way is lower than any hop that was found at this charge, so in r²SCAN it would probably ionise first.", "hops": [{"hop": "H moves among the metals", "saddles_on_the_way": 1, "H_moves_Å": [3.25], "film's_change": {"furthest_move": "O by 0.61 Å", "move_over_0.5_Å": "2 O", "bonds_made": "1 In–O, 1 Ga–O and 1 Zn–O"}, "saddle": {"its_unstable_mode_moves_most": "H", "hydrogen": [{"nearest_O_Å": 2.349, "its_metals": "Ga at 1.65 Å (4 O)", "Bader_charge_e": -0.44}], "atoms_within_3.5_Å_of_the_moving_H_xyz": "H 0.00 0.00 0.00; Ga -0.31 1.14 -1.15; O -1.03 2.03 0.55; O 0.18 -0.49 -2.31; In -0.69 -2.22 -1.44; Zn 1.76 -1.77 1.22; O 2.70 -1.22 -0.54; O 0.51 -2.97 0.16; Ga 1.98 -0.70 -2.18; O -1.91 1.25 -2.08; Ga -2.51 1.25 1.35; O 0.80 2.56 -1.75; O 0.90 -1.16 2.91", "imaginary_wavenumber_cm⁻¹": 197}, "end": {"hydrogen_is": "H on metal", "hydrogen": [{"nearest_O_Å": 2.439, "its_metals": "Ga at 1.61 Å (4 O)", "Bader_charge_e": -0.43}]}, "end_over_the_start_eV": {"r²SCAN": 1.69, "HSE06": 1.69, "DD-PBE0": 1.71, "HISS": 1.79, "HSE06, relaxed": 1.71}, "barrier_eV": {"r²SCAN": 1.87, "HSE06": 1.91, "DD-PBE0": 1.93, "HISS": 2.04, "HSE06, relaxed": 1.93}, "barrier's_range_across_methods": {"eV": 0.17, "percent_of_their_mean": 9}, "zero-point_change_eV": -0.02, "rates": {"100 °C": {"prefactor_THz": 4.3, "log10_of_the_rate_per_second": {"r²SCAN": -12.7, "HSE06": -13.2, "DD-PBE0": -13.5, "HISS": -14.9, "HSE06, relaxed": -13.5}, "range_in_decades": 2.2, "H's_rate_over_D's": 1.3}, "250 °C": {"prefactor_THz": 4.1, "log10_of_the_rate_per_second": {"r²SCAN": -5.4, "HSE06": -5.8, "DD-PBE0": -6.0, "HISS": -7.0, "HSE06, relaxed": -6.0}, "range_in_decades": 1.6, "H's_rate_over_D's": 1.2}, "400 °C": {"prefactor_THz": 4.0, "log10_of_the_rate_per_second": {"r²SCAN": -1.4, "HSE06": -1.7, "DD-PBE0": -1.9, "HISS": -2.7, "HSE06, relaxed": -1.9}, "range_in_decades": 1.2, "H's_rate_over_D's": 1.2}}}, {"hop": "from H on metal to a hydroxyl", "saddles_on_the_way": 1, "H_moves_Å": [2.54], "film's_change": {"furthest_move": "Ga by 0.41 Å", "bonds_broken": "1 Ga–O", "bonds_made": "1 In–O"}, "saddle": {"its_unstable_mode_moves_most": "H", "hydrogen": [{"nearest_O_Å": 1.297, "next_O_Å": 2.42, "between_those_O_Å": 3.05, "nearest_O's_metals": "Ga at 1.88 Å (4 O), Ga at 1.91 Å (5 O), Ga at 2.12 Å (5 O)", "Bader_charge_e": 0.13}], "atoms_within_3.5_Å_of_the_moving_H_xyz": "H 0.00 0.00 0.00; O -0.93 0.86 -0.29; Ga 1.30 0.16 1.07; O -1.08 -2.16 0.11; Ga -0.33 1.35 -2.03; O 0.54 1.85 1.76; Ga -0.84 -1.84 -1.68; Zn 0.18 -2.40 1.56; Ga -0.59 2.75 0.61; O 0.87 -0.86 2.63; O -1.28 -0.30 -2.62; Ga -2.76 1.02 0.12; O 1.35 0.80 -2.50; O 2.84 1.09 0.31; O 0.15 3.10 -1.09; O 0.78 -2.10 -2.54; Ga 2.93 0.87 -1.58", "imaginary_wavenumber_cm⁻¹": 1232}, "end": {"hydrogen_is": "a hydroxyl", "hydrogen": [{"nearest_O_Å": 1.012, "next_O_Å": 1.6, "between_those_O_Å": 2.61, "nearest_O's_metals": "Ga at 1.92 Å (4 O), Ga at 2.02 Å (5 O)", "Bader_charge_e": 0.63}], "trapped_electrons": {"of_the_highest_filled_level": "Ga with 3 O has 31% (and gains 0.88 e), Zn with 4 O has 4% (and gains 0.06 e), In with 5 O has 4% (and gains 0.09 e)", "closest_of_those_metals": "Ga–Zn at 2.75 Å, against 2.90 in the perfect film"}}, "end_over_the_start_eV": {"r²SCAN": 1.33, "HSE06": 1.38, "DD-PBE0": 1.47, "HISS": 1.71, "HSE06, relaxed": 1.37}, "barrier_eV": {"r²SCAN": 1.95, "HSE06": 2.04, "DD-PBE0": 2.09, "HISS": 2.28, "HSE06, relaxed": 2.05}, "barrier's_range_across_methods": {"eV": 0.32, "percent_of_their_mean": 16}, "zero-point_change_eV": -0.06, "rates": {"100 °C": {"prefactor_THz": 640.0, "log10_of_the_rate_per_second": {"r²SCAN": -11.6, "HSE06": -12.7, "DD-PBE0": -13.5, "HISS": -16.0, "HSE06, relaxed": -12.9}, "range_in_decades": 4.4, "H's_rate_over_D's": 3.1}, "250 °C": {"prefactor_THz": 250.0, "log10_of_the_rate_per_second": {"r²SCAN": -4.4, "HSE06": -5.2, "DD-PBE0": -5.8, "HISS": -7.5, "HSE06, relaxed": -5.4}, "range_in_decades": 3.1, "H's_rate_over_D's": 2.0}, "400 °C": {"prefactor_THz": 180.0, "log10_of_the_rate_per_second": {"r²SCAN": -0.4, "HSE06": -1.0, "DD-PBE0": -1.4, "HISS": -2.8, "HSE06, relaxed": -1.1}, "range_in_decades": 2.4, "H's_rate_over_D's": 1.7}}, "notes": ["At the end, in r²SCAN, the highest filled level lies over the conduction edge or within 0.3 eV of it, so in a larger cell the band may take its electrons."]}, {"hop": "from H on metal to a hydroxyl", "saddles_on_the_way": 3, "H_moves_Å": [2.84], "film's_change": {"furthest_move": "O by 1.21 Å", "move_over_0.5_Å": "8 O, 2 Zn, 2 Ga and 1 In", "bonds_broken": "2 In–O, 4 Ga–O and 1 Zn–O", "bonds_made": "1 In–O, 3 Ga–O and 3 Zn–O"}, "saddle": {"its_unstable_mode_moves_most": "H", "hydrogen": [{"nearest_O_Å": 1.303, "next_O_Å": 2.6, "between_those_O_Å": 3.08, "nearest_O's_metals": "Ga at 1.91 Å (5 O), In at 2.10 Å (6 O), In at 2.25 Å (5 O)", "its_metals": "Ga at 1.86 Å (3 O), In at 2.14 Å (5 O)", "Bader_charge_e": 0.05}], "atoms_within_3.5_Å_of_the_moving_H_xyz": "H 0.00 0.00 0.00; O 0.41 -1.23 -0.15; Ga -1.22 1.25 -0.63; In 1.74 0.22 -1.22; O -2.35 -0.23 -1.07; In -1.24 -2.07 -1.14; Ga 1.62 -1.81 1.21; Zn -0.54 0.43 2.74; O 0.32 0.33 -2.81; O 1.07 -0.68 2.61; O -2.39 1.59 0.86; O 2.94 -0.57 0.36; In -3.20 -0.42 0.95; O -1.98 -0.79 2.66; O -2.29 -2.49 0.69", "imaginary_wavenumber_cm⁻¹": 1346}, "end": {"hydrogen_is": "a hydroxyl", "hydrogen": [{"nearest_O_Å": 0.969, "next_O_Å": 2.42, "between_those_O_Å": 2.83, "nearest_O's_metals": "Ga at 1.94 Å (5 O), In at 2.14 Å (6 O), In at 2.42 Å (4 O)", "Bader_charge_e": 0.55}], "trapped_electrons": {"of_the_highest_filled_level": "In with 4 O has 21% (and gains 0.70 e), Ga with 3 O has 16% (and gains 0.50 e)", "closest_of_those_metals": "In–Ga at 2.65 Å, against 3.30 in the perfect film"}}, "end_over_the_start_eV": {"r²SCAN": 1.01, "HSE06": 0.93, "DD-PBE0": 0.97, "HISS": 1.19, "HSE06, relaxed": 0.91}, "barrier_eV": {"r²SCAN": 1.96, "HSE06": 2.03, "DD-PBE0": 2.09, "HISS": 2.36, "HSE06, relaxed": 2.01}, "barrier's_range_across_methods": {"eV": 0.4, "percent_of_their_mean": 19}, "zero-point_change_eV": -0.08, "rates": {"100 °C": {"prefactor_THz": 7000.0, "log10_of_the_rate_per_second": {"r²SCAN": -10.7, "HSE06": -11.6, "DD-PBE0": -12.4, "HISS": -16.1, "HSE06, relaxed": -11.3}, "range_in_decades": 5.4, "H's_rate_over_D's": 4.2}, "250 °C": {"prefactor_THz": 1900.0, "log10_of_the_rate_per_second": {"r²SCAN": -3.6, "HSE06": -4.3, "DD-PBE0": -4.9, "HISS": -7.5, "HSE06, relaxed": -4.1}, "range_in_decades": 3.8, "H's_rate_over_D's": 2.2}, "400 °C": {"prefactor_THz": 1200.0, "log10_of_the_rate_per_second": {"r²SCAN": 0.4, "HSE06": -0.1, "DD-PBE0": -0.6, "HISS": -2.6, "HSE06, relaxed": 0.1}, "range_in_decades": 3.0, "H's_rate_over_D's": 1.8}}, "notes": ["Its prefactor is unusually large, as the modes are much softer at the saddle. The harmonic rate may be too high, or another of its saddles may limit it."]}]}], "note_on_the_runs": "A run of rough relaxations has up to four, with the time of all and the steps of the longest.", "run_times": ["rough r²SCAN relaxations of a search, in our DFT code, 9 runs (174 atoms): 519 to 1,311 s each on 4 vCPUs (AMD EPYC).", "rough r²SCAN bands, with their saddles and descents, in our DFT code, 17 runs (174 atoms): 129 to 9,574 s each on 8 vCPUs (AMD EPYC, Intel Xeon).", "rough r²SCAN bands, with their saddles and descents, in our DFT code, 7 runs (174 atoms): 555 to 5,110 s each on 4 vCPUs (AMD EPYC, Intel Xeon).", "r²SCAN saddle search and single point, in our DFT code, 4 runs (174 atoms): 211 to 308 s each on 8 vCPUs (AMD EPYC).", "single points in HSE06, DD-PBE0, HISS, with the search for lower states, in our DFT code, 6 runs (174 atoms): 798 to 5,042 s each on 16 vCPUs (AMD EPYC, Intel Xeon).", "HSE06 saddle search and single point, in our DFT code, 3 runs (174 atoms): 750 to 1,568 s each on 16 vCPUs (AMD EPYC, Intel Xeon).", "r²SCAN relaxation and single point, in our DFT code, 3 runs (174 atoms): 242 to 262 s each on 8 vCPUs (AMD EPYC).", "HSE06 relaxation and single point, in our DFT code, 3 runs (174 atoms): 694 to 1,122 s each on 16 vCPUs (AMD EPYC, Intel Xeon).", "the whole cell's rough r²SCAN force constants, by finite differences, in our DFT code, 2 runs (174 atoms): 15,250 to 17,811 s each on 4 vCPUs (AMD EPYC).", "the whole cell's rough r²SCAN force constants, by finite differences, in our DFT code, 2 runs (174 atoms): 185 to 190 s each on one H100."]}